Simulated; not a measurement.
{"series": "Selective deposition: Mo(PhEt)₂ [bis(ethylbenzene)molybdenum] on a layer of each inhibitor on amorphous Al₂O₃ with 7.2 OH per nm²", "what_changes": "the inhibitor", "about": "These values are gathered from the members' own records, and the series may have further members that aren't given here. A pair of members is compared in the methods that have both. The methods disagree on it if two put it in opposite orders, each by more than any stated margin, and it's otherwise too close to tell if one is within that margin. Signs are counted likewise. A percentage is null where the mean size is within the margin. Agreement between methods doesn't show that they're right.", "quantities": [{"quantity": "the whole precursor's adsorption energy on the full layer, in eV", "methods_and_checks": ["Plane-wave PAW DFT on slabs in the DFT code. Learned potentials proposed the structures, r²SCAN+rVV10 converged them, and any other method is a single point on those. Energies have no zero-point terms. Each member has the fastest of its searched reactions, by transition-state theory at 250 °C and 10 Pa, so the sort can change along the series. A product can fall back until its by-product leaves, or until a further step uses it up, which is assumed to take a second. An H atom that splits off an arriving molecule on a metal is assumed not to return. The layer is one packing in a small periodic cell, on an ideal slab, and a missing molecule repeats in every cell. A real layer has a range of gaps, and boundaries and dirt, and can spread aside to make room. A co-reactant can also change it, as by hydrolysing a silane's remaining ligands. So these numbers don't say whether a real film grows. No barrier in a layer has been checked against a measurement. Forty cases on layers were searched again, from another seed and with twice the effort. In r²SCAN+rVV10, 76 bound states moved by 0.06 eV on average (5% of the binding), and three were lower by 0.2 to 0.9 eV. 126 reactions' tops moved by 0.15 eV (13% of their mean distance from the gas's level): 12 were lower by 0.2 to 1.3 eV, and 14 higher by 0.2 to 1.0. So the fastest rate at 250 °C moved over a hundredfold on 17 of 75 faces. Both searches share their potentials and their rules for sites, and can miss the same path. These are calculated steps on ideal slabs, and no forecast of whether or where a film grows, even where the methods agree. A rule that we built on such steps called 22 of 50 published cases of selective deposition rightly (44%), where always saying “no selectivity” gets 25."], "members": [{"member": "AcOH [acetic acid]", "r²SCAN+rVV10": -0.8, "rev-vdW-DF2": -0.67, "optB88-vdW": -1.01, "HSE06-D3(BJ)": -0.79}, {"member": "BuPO₃H₂ [butylphosphonic acid]", "r²SCAN+rVV10": -0.78, "rev-vdW-DF2": -0.7, "optB88-vdW": -1.1, "HSE06-D3(BJ)": -0.8}, {"member": "EtOH [ethanol]", "r²SCAN+rVV10": -0.72, "rev-vdW-DF2": -0.66, "optB88-vdW": -0.99, "HSE06-D3(BJ)": -0.78}, {"member": "SiMe₂(NMe₂)₂ [bis(dimethylamino)dimethylsilane]", "r²SCAN+rVV10": -0.83, "rev-vdW-DF2": -0.74, "optB88-vdW": -1.08, "HSE06-D3(BJ)": -0.88}, {"member": "SiMe₃(NMe₂) [(dimethylamino)trimethylsilane]", "r²SCAN+rVV10": -0.84, "rev-vdW-DF2": -0.76, "optB88-vdW": -1.16, "HSE06-D3(BJ)": -0.92}, {"member": "aniline", "r²SCAN+rVV10": -0.76, "rev-vdW-DF2": -0.66, "optB88-vdW": -0.99, "HSE06-D3(BJ)": -0.82}]}, {"quantity": "the energy of the fastest reaction's top on the full layer, from the reactants, in eV"}, {"quantity": "the whole precursor's adsorption energy on the layer with one molecule missing, in eV", "methods_and_checks": ["Plane-wave PAW DFT on slabs in the DFT code. Learned potentials proposed the structures, r²SCAN+rVV10 converged them, and any other method is a single point on those. Energies have no zero-point terms. Each member has the fastest of its searched reactions, by transition-state theory at 250 °C and 10 Pa, so the sort can change along the series. A product can fall back until its by-product leaves, or until a further step uses it up, which is assumed to take a second. An H atom that splits off an arriving molecule on a metal is assumed not to return. The layer is one packing in a small periodic cell, on an ideal slab, and a missing molecule repeats in every cell. A real layer has a range of gaps, and boundaries and dirt, and can spread aside to make room. A co-reactant can also change it, as by hydrolysing a silane's remaining ligands. So these numbers don't say whether a real film grows. No barrier in a layer has been checked against a measurement. Forty cases on layers were searched again, from another seed and with twice the effort. In r²SCAN+rVV10, 76 bound states moved by 0.06 eV on average (5% of the binding), and three were lower by 0.2 to 0.9 eV. 126 reactions' tops moved by 0.15 eV (13% of their mean distance from the gas's level): 12 were lower by 0.2 to 1.3 eV, and 14 higher by 0.2 to 1.0. So the fastest rate at 250 °C moved over a hundredfold on 17 of 75 faces. Both searches share their potentials and their rules for sites, and can miss the same path. These are calculated steps on ideal slabs, and no forecast of whether or where a film grows, even where the methods agree. A rule that we built on such steps called 22 of 50 published cases of selective deposition rightly (44%), where always saying “no selectivity” gets 25."], "members": [{"member": "AcOH [acetic acid]", "r²SCAN+rVV10": -0.84, "rev-vdW-DF2": -0.74, "optB88-vdW": -1.1, "HSE06-D3(BJ)": -0.92}, {"member": "BuPO₃H₂ [butylphosphonic acid]", "r²SCAN+rVV10": -0.89, "rev-vdW-DF2": -0.84, "optB88-vdW": -1.28, "HSE06-D3(BJ)": -0.93}, {"member": "EtOH [ethanol]", "r²SCAN+rVV10": -0.95, "rev-vdW-DF2": -0.84, "optB88-vdW": -1.28, "HSE06-D3(BJ)": -1.0}, {"member": "SiMe₂(NMe₂)₂ [bis(dimethylamino)dimethylsilane]", "r²SCAN+rVV10": -1.34, "rev-vdW-DF2": -1.16, "optB88-vdW": -1.62, "HSE06-D3(BJ)": -1.43}, {"member": "SiMe₃(NMe₂) [(dimethylamino)trimethylsilane]", "r²SCAN+rVV10": -0.95, "rev-vdW-DF2": -0.83, "optB88-vdW": -1.29, "HSE06-D3(BJ)": -1.06}, {"member": "aniline", "r²SCAN+rVV10": -0.88, "rev-vdW-DF2": -0.78, "optB88-vdW": -1.17, "HSE06-D3(BJ)": -0.97}]}, {"quantity": "the energy of the fastest reaction's top on the layer with one molecule missing, from the reactants, in eV"}]}